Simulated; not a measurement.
{"material": "P4₂/mnm SnO₂(101) on P6₃/mmc MoS₂(0001)", "family": "junctions of semiconductors and insulators", "design": {"substrate": "MoS2", "film": "SnO2", "fit": 1}, "method": "One abrupt interface between two stoichiometric slabs in vacuum, at 0 K, with the film strained to the substrate. Indices are on the axes of each space group's standard setting. Each crystal was relaxed beforehand in r²SCAN+rVV10 in VASP. The learned potential PET-MAD ranked its faces and endings, and with D3 chose the arrangement, and but for magnetic metals and some other magnets set the film's thinning and inner displacements and each slab's far face, which DFT holds as they are. r²SCAN+rVV10 in our DFT code (PAW, 480 eV, dipole correction) relaxed up to 6 Å on each side of the interface, and the same atoms of each slab alone, for up to three pairs of endings. The values are those of the pair with the highest work of separation less the cost of its two cuts, which is the potential's less what the bare slabs gain in DFT. Band edges are those of the unstrained bulk crystals in HSE06, plus any spin–orbit shift from r²SCAN in VASP, lined up by the atoms' potentials in each slab's middle, and followed to the interface along any field there.", "check_against_measurements": {"summary": "The valence offsets were compared with published measurements on 103 pairs, whatever face was measured, and the conduction offsets on 40, many of them derived from measured gaps. They were 0.91 and 0.93 eV off (root mean square). Half of the valence offsets were within 0.38 eV, but 19 missed by over 1 eV, and the worst by 3.9 eV. Sorted afterwards, those with a face that is said to be made neutral by a partly filled plane, or with a warning of a field, did no better than predicting no change, and those with a gap of over 6 eV were about 1.2 eV off. The work and the dipole are unchecked. About a fifth of the library was added after this comparison: most of its magnets, ordered alloys and semimetals, every crystal of over 24 atoms, and those with Pr, Nd or a noble gas.", "properties": {"valence offset": {"bar": "missed, with a mean error in a change of 0.92 eV, against a bar of 0.35 and 1.76 for predicting no change", "least_change_taken_as_resolved": "0.95 eV"}, "conduction offset": {"bar": "missed, with a mean error in a change of 0.70 eV, against a bar of 0.35 and 1.42 for predicting no change", "least_change_taken_as_resolved": "0.95 eV"}}}, "warnings": ["Nothing tests how far the two crystals would react in time, or whether this interface could be grown. Other faces, endings or oxygen contents can give very different values."], "caution": "Some of these results are doubtful; see the notes after them.", "substrate": {"formula": "MoS2", "space_group": "P6_3/mmc", "lattice_lengths_A": [3.175, 3.175, 12.402], "face": "(0001)", "cells_in_the_ending": 1, "outer_planes_before_relaxing": "S, Mo at 1.6 Å", "on_the_relaxed_bare_face": "each element's outermost atom lies at a depth of 0.0 Å for S and 1.6 Å for Mo", "hse06_gap_eV": 1.45, "r2scan_rvv10_gap_without_spin_orbit_coupling_eV": 1.01, "spin_orbit_coupling_included": true, "bare_ionisation_energy_eV": 5.73, "bare_electron_affinity_eV": 4.29}, "film": {"formula": "SnO2", "space_group": "P4_2/mnm", "lattice_lengths_A": [4.752, 4.752, 3.205], "face": "(101)", "cells_in_the_ending": 1, "outer_planes_before_relaxing": "O₂, Sn₂ at 0.8 Å, O₂ at 1.6 Å, O₂ at 2.7 Å", "on_the_relaxed_bare_face": "each element's outermost atom lies at a depth of 0.0 Å for O and 0.9 Å for Sn", "note": "The lattice lengths are the unstrained crystal's, and the bare levels the strained film's.", "hse06_gap_eV": 2.85, "r2scan_rvv10_gap_without_spin_orbit_coupling_eV": 1.75, "spin_orbit_coupling_included": true, "bare_ionisation_energy_eV": 8.69, "bare_electron_affinity_eV": 5.84}, "fit": "2 cells of SnO₂(101) on 6 of MoS₂(0001), with [10-1] along [1-100], in 52.4 Å² and 156 atoms; the film is strained by +0.2% and −4.1% in the plane and +1.5% along its normal", "values": {"valence_offset_eV": -2.5, "conduction_offset_eV": -1.09, "work_of_separation_J_per_m2": 0.43, "shortest_distance_across_A": 2.85, "interface_dipole_eV": 0.46, "alignment": "staggered (type II), with the lower conduction edge in SnO₂ and the higher valence edge in MoS₂"}, "standard_errors": {"valence_offset_eV": 0.2, "conduction_offset_eV": 0.2, "interface_dipole_eV": 0.2}, "definitions": {"valence_offset_eV": "The film's valence edge less the substrate's.", "conduction_offset_eV": "The film's conduction edge less the substrate's.", "work_of_separation_J_per_m2": "The energy to part the interface into two relaxed slabs, with the film still strained.", "shortest_distance_across_A": "The shortest distance between an atom of the substrate and one of the film.", "interface_dipole_eV": "How far joining raises the film's levels against the substrate's, from where a common vacuum level puts them.", "standard_errors": "Rough allowances for tied endings, a field in a slab, charge in r²SCAN's bands or a semimetal's gap on the k-mesh. They aren't statistical, and leave out the method's own error."}, "search": ["the learned potential PET-MAD, with D3's dispersion, relaxed 32 placings, and has a work of separation of 0.49 J/m² for this one", "MoS₂ ends, before relaxing and in one cell of its face, in S, Mo at 1.6 Å", "SnO₂ ends, before relaxing and in one cell of its face, in O₂, Sn₂ at 0.8 Å, O₂ at 1.6 Å, O₂ at 2.7 Å"], "other_endings": [], "bonding": "shortest distance across 2.85 Å (O–S, the film's atom first); contacts within 1.17 times their covalent radii and 0.7 Å of both atoms' shortest: none", "structure": {"cell_A": [[0.0, 5.499, 0.0], [-9.524, 0.0, 0.0], [0.0, 0.0, 56.0]], "symbols": "S Mo S S Mo S S Mo S S Mo S S Mo S S Mo S S Mo S S Mo S S Mo S S Mo S S Mo S S Mo S S Mo S S Mo S S Mo S S Mo S S Mo S S Mo S S Mo S S Mo S S Mo S S Mo S S Mo S S Mo S O O Sn Sn O O O O Sn Sn O O O O Sn Sn O O O O Sn Sn O O O O Sn Sn O O O O Sn Sn O O O O Sn Sn O O O O Sn Sn O O O O Sn Sn O O O O Sn Sn O O O O Sn Sn O O O O Sn Sn O O O O Sn Sn O O O O Sn Sn O O", "substrate_atoms": 72, "positions_from_the_learned_potential_A": [[-4.76, 0.92, 7.03], [-6.35, 1.83, 8.59], [-4.76, 0.92, 10.14], [-6.35, 1.83, 13.19], [-4.76, 0.92, 14.75], [-6.35, 1.83, 16.3], [-4.76, 0.92, 19.39], [-6.35, 1.83, 20.95], [-4.76, 0.92, 22.51], [-6.35, 0.01, 25.51], [-4.76, 4.58, 27.05], [-6.33, 0.01, 28.61], [-6.35, 3.67, 7.03], [-7.94, 4.58, 8.59], [-6.35, 3.67, 10.14], [-7.94, 4.58, 13.19], [-6.35, 3.67, 14.75], [-7.94, 4.58, 16.3], [-6.35, 3.67, 19.39], [-7.94, 4.58, 20.95], [-6.35, 3.67, 22.51], [-7.93, 2.76, 25.51], [-6.35, 1.84, 27.07], [-7.95, 2.76, 28.61], [-1.59, 0.92, 7.03], [-3.18, 1.83, 8.59], [-1.59, 0.92, 10.14], [-3.17, 1.83, 13.19], [-1.59, 0.92, 14.75], [-3.17, 1.83, 16.3], [-1.59, 0.92, 19.39], [-3.17, 1.83, 20.95], [-1.59, 0.92, 22.51], [-3.17, 5.5, 25.49], [-1.59, 4.58, 27.05], [-3.17, 5.49, 28.6], [-3.18, 3.67, 7.03], [-4.76, 4.58, 8.59], [-3.18, 3.67, 10.14], [-4.76, 4.58, 13.19], [-3.17, 3.67, 14.75], [-4.76, 4.58, 16.3], [-3.17, 3.67, 19.39], [-4.76, 4.58, 20.95], [-3.17, 3.67, 22.51], [-4.77, 2.75, 25.51], [-3.17, 1.83, 27.05], [-4.75, 2.76, 28.63], [-7.94, 0.92, 7.03], [-0.0, 1.83, 8.59], [-7.94, 0.92, 10.14], [-0.0, 1.83, 13.19], [-7.94, 0.92, 14.75], [-0.0, 1.83, 16.3], [-7.94, 0.92, 19.39], [-0.0, 1.83, 20.95], [-7.94, 0.92, 22.51], [-9.52, 5.5, 25.51], [-7.94, 4.59, 27.07], [-0.01, 0.01, 28.63], [-0.0, 3.67, 7.03], [-1.59, 4.58, 8.59], [-0.0, 3.67, 10.14], [-1.59, 4.58, 13.19], [-0.0, 3.67, 14.75], [-1.59, 4.58, 16.3], [-0.0, 3.67, 19.39], [-1.59, 4.58, 20.95], [-0.0, 3.67, 22.51], [-1.58, 2.75, 25.49], [-0.0, 1.83, 27.05], [-1.58, 2.74, 28.6], [-5.24, 1.33, 48.97], [-4.46, 4.08, 48.97], [-3.82, 2.44, 48.09], [-5.88, 5.19, 48.09], [-6.91, 3.5, 47.39], [-7.55, 0.75, 47.39], [-5.18, 5.05, 46.18], [-4.52, 2.3, 46.18], [-3.63, 0.62, 45.46], [-6.07, 3.37, 45.45], [-6.9, 1.71, 44.64], [-7.56, 4.46, 44.64], [-5.19, 3.3, 43.56], [-4.51, 0.55, 43.56], [-3.66, 4.38, 42.76], [-6.04, 1.63, 42.76], [-6.89, 5.46, 41.95], [-7.57, 2.71, 41.95], [-5.19, 1.58, 40.87], [-4.51, 4.33, 40.87], [-3.66, 2.66, 40.06], [-6.04, 5.41, 40.06], [-6.89, 3.74, 39.26], [-7.57, 0.99, 39.26], [-5.19, 5.36, 38.17], [-4.51, 2.61, 38.17], [-3.66, 0.94, 37.37], [-6.04, 3.69, 37.37], [-6.89, 2.03, 36.56], [-7.57, 4.77, 36.56], [-5.18, 3.61, 35.47], [-4.51, 0.86, 35.47], [-3.68, 4.69, 34.68], [-6.01, 1.94, 34.68], [-6.9, 0.27, 33.94], [-7.55, 3.02, 33.94], [-5.18, 1.81, 32.72], [-4.52, 4.56, 32.73], [-3.51, 2.86, 32.04], [-6.2, 0.1, 32.04], [-6.87, 3.98, 31.15], [-7.6, 1.23, 31.15], [-0.47, 1.33, 48.97], [-9.23, 4.08, 48.97], [-8.58, 2.44, 48.09], [-1.11, 5.19, 48.09], [-2.14, 3.5, 47.39], [-2.79, 0.75, 47.39], [-0.42, 5.05, 46.18], [-9.28, 2.3, 46.18], [-8.39, 0.62, 45.46], [-1.31, 3.37, 45.45], [-2.14, 1.71, 44.64], [-2.8, 4.46, 44.64], [-0.42, 3.3, 43.56], [-9.27, 0.55, 43.56], [-8.42, 4.38, 42.76], [-1.28, 1.63, 42.76], [-2.13, 5.46, 41.95], [-2.8, 2.71, 41.95], [-0.42, 1.58, 40.87], [-9.27, 4.33, 40.87], [-8.42, 2.66, 40.06], [-1.28, 5.41, 40.06], [-2.13, 3.74, 39.26], [-2.8, 0.99, 39.26], [-0.42, 5.36, 38.17], [-9.27, 2.61, 38.17], [-8.42, 0.94, 37.37], [-1.28, 3.69, 37.37], [-2.13, 2.03, 36.56], [-2.8, 4.77, 36.56], [-0.42, 3.61, 35.47], [-9.28, 0.86, 35.48], [-8.45, 4.69, 34.68], [-1.25, 1.94, 34.68], [-2.14, 0.27, 33.93], [-2.79, 3.02, 33.93], [-0.41, 1.81, 32.73], [-9.28, 4.56, 32.73], [-8.26, 2.85, 32.05], [-1.42, 0.12, 32.04], [-2.12, 4.01, 31.15], [-2.8, 1.26, 31.15]], "relaxed_positions_A": [[-4.76, 0.92, 7.03], [-6.35, 1.83, 8.59], [-4.76, 0.92, 10.14], [-6.35, 1.83, 13.19], [-4.76, 0.92, 14.75], [-6.35, 1.83, 16.3], [-4.76, 0.92, 19.39], [-6.35, 1.83, 20.95], [-4.76, 0.92, 22.51], [-6.35, 0.01, 25.59], [-4.76, 4.58, 27.13], [-6.33, 0.01, 28.69], [-6.35, 3.67, 7.03], [-7.94, 4.58, 8.59], [-6.35, 3.67, 10.14], [-7.94, 4.58, 13.19], [-6.35, 3.67, 14.75], [-7.94, 4.58, 16.3], [-6.35, 3.67, 19.39], [-7.94, 4.58, 20.95], [-6.35, 3.67, 22.51], [-7.93, 2.76, 25.59], [-6.35, 1.84, 27.16], [-7.96, 2.76, 28.68], [-1.59, 0.92, 7.03], [-3.18, 1.83, 8.59], [-1.59, 0.92, 10.14], [-3.17, 1.83, 13.19], [-1.59, 0.92, 14.75], [-3.17, 1.83, 16.3], [-1.59, 0.92, 19.39], [-3.17, 1.83, 20.95], [-1.59, 0.92, 22.51], [-3.18, 5.5, 25.56], [-1.59, 4.58, 27.12], [-3.17, 5.49, 28.66], [-3.18, 3.67, 7.03], [-4.76, 4.58, 8.59], [-3.18, 3.67, 10.14], [-4.76, 4.58, 13.19], [-3.17, 3.67, 14.75], [-4.76, 4.58, 16.3], [-3.17, 3.67, 19.39], [-4.76, 4.58, 20.95], [-3.17, 3.67, 22.51], [-4.77, 2.75, 25.58], [-3.17, 1.83, 27.12], [-4.74, 2.76, 28.71], [-7.94, 0.92, 7.03], [-0.0, 1.83, 8.59], [-7.94, 0.92, 10.14], [0.0, 1.83, 13.19], [-7.94, 0.92, 14.75], [0.0, 1.83, 16.3], [-7.94, 0.92, 19.39], [0.0, 1.83, 20.95], [-7.94, 0.92, 22.51], [-9.51, 5.5, 25.58], [-7.94, 4.59, 27.15], [-0.02, 0.0, 28.7], [-0.0, 3.67, 7.03], [-1.59, 4.58, 8.59], [-0.0, 3.67, 10.14], [-1.59, 4.58, 13.19], [0.0, 3.67, 14.75], [-1.59, 4.58, 16.3], [0.0, 3.67, 19.39], [-1.59, 4.58, 20.95], [0.0, 3.67, 22.51], [-1.59, 2.75, 25.56], [-0.0, 1.83, 27.12], [-1.58, 2.74, 28.66], [-5.24, 1.32, 48.97], [-4.46, 4.07, 48.97], [-3.82, 2.43, 48.1], [-5.88, 5.18, 48.1], [-6.91, 3.49, 47.4], [-7.55, 0.74, 47.4], [-5.18, 5.04, 46.19], [-4.52, 2.29, 46.19], [-3.63, 0.61, 45.46], [-6.07, 3.36, 45.46], [-6.9, 1.7, 44.65], [-7.56, 4.45, 44.65], [-5.19, 3.29, 43.57], [-4.51, 0.54, 43.57], [-3.66, 4.37, 42.76], [-6.04, 1.62, 42.76], [-6.89, 5.46, 41.96], [-7.57, 2.71, 41.96], [-5.19, 1.57, 40.87], [-4.51, 4.32, 40.87], [-3.66, 2.65, 40.07], [-6.04, 5.4, 40.07], [-6.89, 3.74, 39.26], [-7.57, 0.99, 39.26], [-5.19, 5.35, 38.18], [-4.51, 2.6, 38.18], [-3.66, 0.93, 37.37], [-6.04, 3.68, 37.37], [-6.89, 2.02, 36.57], [-7.57, 4.77, 36.57], [-5.17, 3.6, 35.49], [-4.52, 0.86, 35.49], [-3.68, 4.69, 34.68], [-6.01, 1.94, 34.68], [-6.9, 0.26, 33.94], [-7.56, 3.01, 33.95], [-5.18, 1.81, 32.74], [-4.53, 4.57, 32.75], [-3.53, 2.88, 32.04], [-6.19, 0.11, 32.04], [-6.84, 3.97, 31.2], [-7.62, 1.22, 31.19], [-0.47, 1.32, 48.97], [-9.23, 4.07, 48.97], [-8.58, 2.43, 48.1], [-1.11, 5.18, 48.1], [-2.14, 3.49, 47.4], [-2.79, 0.74, 47.4], [-0.42, 5.04, 46.19], [-9.28, 2.29, 46.19], [-8.39, 0.61, 45.46], [-1.31, 3.36, 45.46], [-2.14, 1.7, 44.65], [-2.8, 4.45, 44.65], [-0.42, 3.29, 43.57], [-9.27, 0.54, 43.57], [-8.42, 4.37, 42.76], [-1.28, 1.62, 42.76], [-2.13, 5.46, 41.96], [-2.8, 2.71, 41.96], [-0.42, 1.57, 40.87], [-9.27, 4.32, 40.87], [-8.42, 2.65, 40.07], [-1.28, 5.4, 40.07], [-2.13, 3.74, 39.26], [-2.8, 0.99, 39.26], [-0.42, 5.35, 38.18], [-9.27, 2.6, 38.18], [-8.42, 0.93, 37.37], [-1.28, 3.68, 37.37], [-2.13, 2.02, 36.57], [-2.8, 4.77, 36.57], [-0.42, 3.61, 35.49], [-9.28, 0.86, 35.49], [-8.45, 4.69, 34.68], [-1.25, 1.94, 34.68], [-2.13, 0.26, 33.94], [-2.8, 3.01, 33.94], [-0.41, 1.82, 32.75], [-9.28, 4.56, 32.74], [-8.27, 2.86, 32.05], [-1.41, 0.13, 32.04], [-2.11, 4.01, 31.19], [-2.82, 1.26, 31.19]], "largest_force_eV_per_A": 0.046}, "notes_on_the_results": {"warnings": ["In r²SCAN's narrower gaps the two crystals' bands overlap, so charge that passes between them may make the offsets too small.", "The joined cell has rearranged, moving an atom of S in MoS₂ by 1.8 Å, and another search could end elsewhere.", "Alone, the slab of MoS₂ has rearranged, moving an atom of S by 1.8 Å, much as in the joined cell. Its bare levels are that slab's, and the work is measured against it."]}, "run_times": ["structure search with the learned potential PET-MAD and D3 (156 atoms): 430 s on 16 vCPUs (AMD EPYC).", "r²SCAN+rVV10 potentials and edges of a bulk crystal in our DFT code, 2 runs (6 atoms): 5 to 6 s each on 16 vCPUs (Intel Xeon).", "HSE06 band edges of a bulk crystal in our DFT code, 2 runs (6 atoms): 5 to 6 s each on 16 vCPUs (AMD EPYC).", "r²SCAN+rVV10 relaxation of a slab in our DFT code, 3 runs (72 to 156 atoms): 51 to 465 s each on 16 vCPUs (AMD EPYC).", "r²SCAN+rVV10 single point of a slab in our DFT code, 3 runs (72 to 156 atoms): 29 to 165 s each on 16 vCPUs (AMD EPYC)."]}